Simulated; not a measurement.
{"material": "Fm-3m Pt(100) on Cmcm Ta₃N₅(023)", "family": "metals on semiconductors and insulators", "design": {"substrate": "Ta3N5", "film": "Pt", "fit": 1}, "method": "One abrupt interface between two stoichiometric slabs in vacuum, at 0 K, with the film strained to the substrate. Indices are on the axes of each space group's standard setting. Each crystal was relaxed beforehand in r²SCAN+rVV10 in VASP. The learned potential PET-MAD ranked its faces and endings, and with D3 chose the arrangement, and but for magnetic metals and some other magnets set the film's thinning and inner displacements and each slab's far face, which DFT holds as they are. r²SCAN+rVV10 in our DFT code (PAW, 480 eV, dipole correction) relaxed up to 6 Å on each side of the interface, and the same atoms of each slab alone, for up to three pairs of endings. The values are those of the pair with the highest work of separation less the cost of its two cuts, which is the potential's less what the bare slabs gain in DFT. Band edges are those of the unstrained bulk crystals in HSE06, plus any spin–orbit shift from r²SCAN in VASP, lined up by the atoms' potentials in each slab's middle, and followed to the interface along any field there.", "check_against_measurements": {"summary": "The barriers were compared with published measurements on 249 pairs, whatever face was measured and with a pair's two barriers related by its measured gap, and were 0.45 eV off for electrons and 0.53 for holes (root mean square), with the largest misses on wide gaps. Their differences between two substrates under one metal beat predicting none, though for electrons only narrowly without the gaps of over 5 eV, but those between two metals on one substrate didn't: they were 0.44 eV off against 0.38, though 70% of those measured at 0.2 eV or more had the right sign. The works were compared with those of 62 pairs, mostly from liquid drops on ceramics or glass and then raised by 28% (the median by which the solid metals' calculated surface energies exceed their liquids' measured surface tensions), and were 0.76 J/m² too high on average, most of all on nitrides, SiC and diamond, and their differences were worse than predicting none (1.04 against 0.54 J/m²). The dipole is unchecked. Where two metals' barriers were calculated to differ by 0.65 eV or more, the measured difference was typically a third of that, so a ranking of metals is the calculation's, and may not hold in real contacts. The 25 electron barriers that were calculated at 0.6 eV or less, with 1.5 eV or more for holes, were 0.5 eV too low on average. About a fifth of the library was added after this comparison: most of its magnets, ordered alloys and semimetals, every crystal of over 24 atoms, and those with Pr, Nd or a noble gas. Eleven electron barriers with those metals, seven of them Cr's, were then 0.77 eV off, or 0.43 without Cr on BN, which was 2.2 eV too low. Three more were stopped unfinished.", "properties": {"electron barrier": {"bar": "missed, with an error in a change of substrate of 0.63 eV, against a bar of 0.40 and 1.31 for predicting no change", "least_change_taken_as_resolved": "0.65 eV"}, "hole barrier": {"bar": "missed, with an error in a change of substrate of 0.80 eV, against a bar of 0.40 and 1.71 for predicting no change", "least_change_taken_as_resolved": "0.8 eV"}}, "failed": {"a barrier's change between two metals on one substrate": "an error of 0.44 eV, against a bar of 0.40 and 0.38 for predicting no change", "work of separation": "an error in a change of 1.04 J/m², against a bar of 0.45 and 0.54 for predicting no change"}}, "known_limit": "An outer plane is only partly filled on Ta₃N₅(023) (which keeps N of a plane of N₂). Such a face's bare levels may be far from a real surface's, and so may the line-up where the crystals hardly bond. Against measurements of liquid metals on crystals with a gap, this method's works of separation did worse than predicting no change. They are those of ideal, clean faces, and can be many times the measured ones, above all on diamond, SiC and nitrides. Our DFT code often warns that a k-mesh, which is shifted off Γ, lacks the crystal's symmetry. For 107 bulk crystals with that warning, the HSE06 gaps were within 0.1 eV of VASP's. Its effect on the slabs is untested.", "warnings": ["Nothing tests whether the two crystals would react, or whether this interface could be grown. Other faces, endings or oxygen contents can give very different values."], "substrate": {"formula": "Ta3N5", "space_group": "Cmcm", "lattice_lengths_A": [3.874, 10.24, 10.272], "face": "(023)", "cells_in_the_ending": 1, "outer_planes_before_relaxing": "N, N₂ at 0.6 Å, Ta₂N₂ at 0.9 Å, Ta₂ at 1.3 Å", "hse06_gap_eV": 2.24, "r2scan_rvv10_gap_without_spin_orbit_coupling_eV": 1.58, "spin_orbit_coupling_included": true, "bare_ionisation_energy_eV": 6.72, "bare_electron_affinity_eV": 4.48}, "film": {"formula": "Pt", "space_group": "Fm-3m", "lattice_lengths_A": [3.935, 3.935, 3.935], "face": "(100)", "cells_in_the_ending": 1, "outer_planes_before_relaxing": "Pt, Pt at 2.0 Å", "note": "The lattice lengths are the unstrained crystal's, and the bare levels the strained film's.", "bare_work_function_eV": 5.78}, "fit": "9 cells of Pt(100) on 1 of Ta₃N₅(023), with [001] along [100], in 71.6 Å² and 182 atoms; the film is strained by +4.3% and −1.6% in the plane and −1.7% along its normal", "values": {"electron_barrier_eV": 0.75, "hole_barrier_eV": 1.49, "work_of_separation_J_per_m2": 2.49, "shortest_distance_across_A": 2.0, "interface_dipole_eV": 0.55}, "standard_errors": {}, "definitions": {"electron_barrier_eV": "The substrate's conduction edge less the Fermi level.", "hole_barrier_eV": "The Fermi level less the substrate's valence edge.", "work_of_separation_J_per_m2": "The energy to part the interface into two relaxed slabs, with the film still strained.", "shortest_distance_across_A": "The shortest distance between an atom of the substrate and one of the film.", "interface_dipole_eV": "How far joining raises the film's levels against the substrate's, from where a common vacuum level puts them."}, "search": ["the learned potential PET-MAD, with D3's dispersion, relaxed 32 placings, and has a work of separation of 2.52 J/m² for this one", "Ta₃N₅ ends, before relaxing and in one cell of its face, in N, N₂ at 0.6 Å, Ta₂N₂ at 0.9 Å, Ta₂ at 1.3 Å"], "other_endings": [], "bonding": "shortest distance across 2.00 Å (Pt–N, the film's atom first); contacts within 1.17 times their covalent radii and 0.7 Å of both atoms' shortest: Pt–N 8.4 per nm² at 2.00–2.08 Å, Pt–Ta 5.6 per nm² at 2.79–3.44 Å", "structure": {"cell_A": [[3.874, 0.0, 0.0], [1.937, 18.479, 0.0], [0.0, 0.0, 48.0]], "symbols": "N N N N Ta N Ta Ta Ta Ta N Ta N N N N N N N N Ta N Ta Ta Ta Ta N Ta N N N N N N N N Ta N Ta Ta Ta Ta N Ta N N N N N N N N Ta N Ta Ta Ta Ta N Ta N N N N N N N N Ta N Ta Ta Ta Ta N Ta N N N N N N N N Ta N Ta Ta Ta Ta N Ta N N N N N N N N Ta N Ta Ta Ta Ta N Ta N N N N N N N N Ta N Ta Ta Ta Ta N Ta N N N N Pt Pt Pt Pt Pt Pt Pt Pt Pt Pt Pt Pt Pt Pt Pt Pt Pt Pt Pt Pt Pt Pt Pt Pt Pt Pt Pt Pt Pt Pt Pt Pt Pt Pt Pt Pt Pt Pt Pt Pt Pt Pt Pt Pt Pt Pt Pt Pt Pt Pt Pt Pt Pt Pt", "substrate_atoms": 128, "positions_from_the_learned_potential_A": [[1.94, 7.42, 7.37], [1.93, 10.81, 7.86], [3.87, 13.35, 7.86], [3.87, 4.98, 8.11], [3.87, 11.43, 8.26], [3.87, 17.24, 8.15], [1.93, 5.81, 8.36], [3.87, 15.05, 8.65], [1.94, 17.67, 8.77], [1.94, 8.79, 8.67], [1.93, 15.5, 8.97], [3.87, 3.26, 9.21], [3.87, 9.27, 9.11], [3.87, 1.18, 9.18], [1.94, 3.7, 9.51], [1.94, 6.91, 9.93], [3.87, 11.75, 10.2], [3.87, 14.88, 10.68], [1.94, 17.47, 10.74], [1.93, 9.4, 11.04], [1.94, 15.39, 11.09], [3.87, 3.14, 11.21], [3.87, 9.87, 11.13], [3.88, 0.86, 11.28], [1.94, 3.56, 11.64], [3.88, 12.82, 11.78], [1.94, 1.24, 11.75], [1.94, 7.46, 11.82], [1.94, 13.48, 11.93], [1.94, 5.39, 12.15], [3.87, 7.99, 12.25], [3.87, 11.14, 12.75], [1.94, 15.96, 13.03], [3.87, 0.64, 13.53], [1.94, 3.23, 13.64], [3.87, 13.62, 13.85], [1.94, 1.21, 13.9], [1.94, 7.35, 14.02], [1.94, 14.2, 14.06], [1.94, 5.1, 14.16], [3.87, 7.77, 14.46], [1.94, 17.16, 14.56], [3.87, 5.52, 14.61], [3.87, 11.67, 14.72], [3.87, 17.73, 14.78], [3.87, 9.65, 14.99], [1.94, 12.23, 15.1], [1.94, 15.4, 15.6], [1.94, 1.73, 15.87], [1.94, 4.9, 16.37], [3.87, 7.48, 16.49], [1.94, 17.88, 16.7], [3.87, 5.46, 16.75], [3.87, 11.61, 16.86], [3.87, 18.45, 16.91], [3.87, 9.36, 17.01], [1.94, 12.03, 17.31], [1.94, 2.93, 17.41], [1.94, 9.78, 17.46], [1.94, 15.92, 17.57], [3.87, 3.51, 17.62], [1.94, 13.9, 17.83], [3.87, 16.49, 17.94], [1.94, 1.17, 18.44], [3.87, 5.99, 18.72], [3.87, 9.15, 19.22], [1.94, 11.74, 19.33], [1.94, 3.66, 19.54], [1.94, 9.72, 19.6], [1.94, 15.87, 19.71], [3.87, 4.23, 19.76], [1.94, 13.62, 19.86], [3.87, 16.28, 20.16], [3.87, 7.19, 20.25], [3.87, 14.03, 20.3], [1.94, 1.7, 20.41], [1.94, 7.76, 20.47], [3.87, 18.16, 20.68], [3.87, 2.27, 20.79], [3.87, 5.43, 21.29], [1.94, 10.25, 21.57], [1.94, 13.41, 22.07], [3.87, 16.0, 22.18], [3.87, 7.91, 22.39], [3.87, 13.97, 22.44], [1.94, 1.64, 22.55], [1.94, 8.49, 22.6], [3.87, 17.87, 22.7], [3.87, 2.06, 23.0], [1.94, 11.45, 23.1], [1.94, 18.29, 23.15], [3.87, 5.96, 23.26], [3.87, 12.02, 23.31], [3.87, 3.94, 23.52], [1.94, 6.52, 23.64], [1.94, 9.69, 24.14], [3.89, 14.5, 24.39], [3.87, 17.69, 24.9], [3.92, 1.78, 25.02], [1.93, 12.16, 25.25], [1.93, 18.23, 25.29], [3.88, 5.9, 25.41], [3.87, 12.76, 25.41], [3.91, 3.65, 25.54], [1.95, 6.33, 25.88], [3.88, 15.74, 25.92], [1.97, 4.03, 26.03], [1.92, 10.22, 26.13], [1.94, 16.3, 26.11], [1.92, 8.17, 26.42], [3.86, 10.77, 26.54], [3.88, 13.94, 26.91], [3.76, 0.29, 27.25], [3.91, 3.41, 27.71], [1.94, 5.99, 27.92], [3.87, 16.45, 27.96], [1.99, 4.02, 28.09], [1.91, 10.12, 28.21], [1.98, 16.95, 28.3], [1.91, 7.92, 28.48], [3.85, 10.55, 28.68], [3.89, 1.52, 28.73], [3.85, 8.33, 28.89], [3.8, 14.37, 28.84], [1.96, 2.12, 29.01], [3.76, 12.43, 29.07], [1.88, 14.93, 28.98], [2.35, 18.2, 29.78], [1.5, 0.48, 40.63], [3.44, 0.48, 38.76], [1.5, 0.48, 36.83], [3.42, 0.5, 34.93], [1.47, 0.59, 33.08], [3.32, 0.67, 31.25], [3.44, 2.54, 40.63], [1.5, 2.54, 38.76], [3.44, 2.54, 36.83], [1.5, 2.59, 34.92], [3.44, 2.66, 32.97], [1.48, 2.84, 30.89], [3.44, 6.64, 40.63], [1.5, 6.64, 38.76], [3.44, 6.64, 36.83], [1.5, 6.64, 34.85], [3.44, 6.65, 32.87], [1.51, 6.65, 30.92], [1.5, 4.59, 40.63], [3.44, 4.59, 38.76], [1.5, 4.59, 36.83], [3.44, 4.63, 34.88], [1.5, 4.62, 32.88], [3.41, 4.74, 30.77], [3.44, 10.75, 40.63], [1.5, 10.75, 38.76], [3.44, 10.75, 36.83], [1.52, 10.71, 34.91], [3.45, 10.68, 33.01], [1.45, 10.75, 31.06], [1.5, 8.7, 40.63], [3.44, 8.7, 38.76], [1.5, 8.7, 36.83], [3.45, 8.65, 34.9], [1.53, 8.67, 32.9], [3.38, 8.75, 30.86], [3.44, 14.85, 40.63], [5.38, 14.85, 38.76], [3.44, 14.86, 36.83], [5.4, 14.84, 34.91], [3.49, 14.84, 32.96], [5.4, 14.99, 31.01], [1.5, 12.8, 40.63], [3.44, 12.8, 38.76], [1.5, 12.8, 36.83], [3.46, 12.79, 34.91], [1.55, 12.8, 32.99], [3.43, 12.75, 31.06], [5.38, 16.91, 40.63], [3.44, 16.91, 38.76], [5.37, 16.91, 36.83], [3.43, 16.9, 34.92], [5.35, 16.9, 33.02], [3.46, 17.02, 31.05]], "relaxed_positions_A": [[1.94, 7.42, 7.37], [1.93, 10.81, 7.86], [3.87, 13.35, 7.86], [3.87, 4.98, 8.11], [3.87, 11.43, 8.26], [3.87, 17.24, 8.15], [1.93, 5.81, 8.36], [3.87, 15.05, 8.65], [1.94, 17.67, 8.77], [1.94, 8.79, 8.67], [1.93, 15.5, 8.97], [3.87, 3.26, 9.21], [3.87, 9.27, 9.11], [3.87, 1.18, 9.18], [1.94, 3.7, 9.51], [1.94, 6.91, 9.93], [3.87, 11.75, 10.2], [3.87, 14.88, 10.68], [1.94, 17.47, 10.74], [1.93, 9.4, 11.04], [1.94, 15.39, 11.09], [3.87, 3.14, 11.21], [3.87, 9.87, 11.13], [3.88, 0.86, 11.28], [1.94, 3.56, 11.64], [3.88, 12.82, 11.78], [1.94, 1.24, 11.75], [1.94, 7.46, 11.82], [1.94, 13.48, 11.93], [1.94, 5.39, 12.15], [3.87, 7.99, 12.25], [3.87, 11.14, 12.75], [1.94, 15.96, 13.03], [3.87, 0.64, 13.53], [1.94, 3.23, 13.64], [3.87, 13.62, 13.85], [1.94, 1.21, 13.9], [1.94, 7.35, 14.02], [1.94, 14.2, 14.06], [1.94, 5.1, 14.16], [3.87, 7.77, 14.46], [1.94, 17.16, 14.56], [3.87, 5.52, 14.61], [3.87, 11.67, 14.72], [3.87, 17.73, 14.78], [3.87, 9.65, 14.99], [1.94, 12.23, 15.1], [1.94, 15.4, 15.6], [1.94, 1.73, 15.87], [1.94, 4.9, 16.37], [3.87, 7.48, 16.49], [1.94, 17.88, 16.7], [3.87, 5.46, 16.75], [3.87, 11.61, 16.86], [3.87, 18.45, 16.91], [3.87, 9.36, 17.01], [1.94, 12.03, 17.31], [1.94, 2.93, 17.41], [1.94, 9.78, 17.46], [1.94, 15.92, 17.57], [3.87, 3.51, 17.62], [1.94, 13.9, 17.83], [3.87, 16.49, 17.94], [1.94, 1.17, 18.44], [3.87, 5.99, 18.72], [3.87, 9.15, 19.22], [1.94, 11.74, 19.33], [1.94, 3.66, 19.54], [1.94, 9.72, 19.6], [1.94, 15.87, 19.71], [3.87, 4.23, 19.76], [1.94, 13.62, 19.86], [3.87, 16.28, 20.16], [3.87, 7.19, 20.25], [3.87, 14.03, 20.3], [1.94, 1.7, 20.41], [1.94, 7.76, 20.47], [3.87, 18.16, 20.68], [3.87, 2.27, 20.79], [3.87, 5.43, 21.29], [1.94, 10.25, 21.57], [1.94, 13.41, 22.07], [3.87, 16.0, 22.18], [3.87, 7.91, 22.39], [3.87, 13.97, 22.44], [1.94, 1.64, 22.55], [1.94, 8.49, 22.6], [3.87, 17.87, 22.7], [3.87, 2.06, 23.0], [1.94, 11.45, 23.1], [1.94, 18.29, 23.15], [3.87, 5.96, 23.26], [3.87, 12.02, 23.31], [3.87, 3.94, 23.52], [1.94, 6.52, 23.64], [1.94, 9.69, 24.14], [3.87, 14.5, 24.39], [3.87, 17.69, 24.9], [3.9, 1.78, 25.02], [1.93, 12.15, 25.24], [1.92, 18.24, 25.29], [3.88, 5.9, 25.41], [3.87, 12.76, 25.41], [3.9, 3.65, 25.53], [1.94, 6.34, 25.88], [3.87, 15.76, 25.93], [1.96, 4.04, 26.03], [1.92, 10.22, 26.12], [1.93, 16.3, 26.12], [1.93, 8.17, 26.43], [3.86, 10.77, 26.54], [3.88, 13.95, 26.92], [3.76, 0.29, 27.27], [3.91, 3.42, 27.7], [1.94, 6.01, 27.91], [3.87, 16.48, 27.94], [1.99, 4.04, 28.09], [1.91, 10.11, 28.21], [1.99, 16.96, 28.36], [1.92, 7.92, 28.49], [3.86, 10.56, 28.69], [3.9, 1.53, 28.71], [3.85, 8.33, 28.95], [3.79, 14.38, 28.84], [1.97, 2.16, 29.04], [3.7, 12.43, 29.09], [1.86, 14.94, 28.97], [2.4, 18.25, 29.8], [1.51, 0.51, 40.63], [3.44, 0.51, 38.75], [1.5, 0.51, 36.83], [3.42, 0.53, 34.94], [1.46, 0.63, 33.07], [3.29, 0.71, 31.23], [3.44, 2.56, 40.63], [1.5, 2.56, 38.75], [3.44, 2.56, 36.83], [1.51, 2.62, 34.93], [3.45, 2.7, 32.99], [1.48, 2.92, 30.9], [3.44, 6.67, 40.63], [1.5, 6.67, 38.75], [3.44, 6.67, 36.83], [1.5, 6.67, 34.89], [3.45, 6.7, 32.93], [1.53, 6.72, 30.98], [1.51, 4.61, 40.63], [3.44, 4.61, 38.75], [1.5, 4.62, 36.83], [3.44, 4.66, 34.9], [1.5, 4.66, 32.91], [3.43, 4.82, 30.84], [3.44, 10.77, 40.63], [1.5, 10.77, 38.75], [3.44, 10.78, 36.83], [1.51, 10.75, 34.92], [3.43, 10.73, 33.03], [1.44, 10.79, 31.12], [1.51, 8.72, 40.63], [3.44, 8.72, 38.75], [1.5, 8.72, 36.83], [3.45, 8.69, 34.93], [1.51, 8.7, 32.96], [3.37, 8.82, 30.91], [3.44, 14.88, 40.63], [5.38, 14.88, 38.75], [3.44, 14.88, 36.83], [5.39, 14.89, 34.93], [3.48, 14.89, 32.98], [5.45, 15.0, 31.01], [1.51, 12.83, 40.63], [3.44, 12.83, 38.75], [1.5, 12.83, 36.83], [3.45, 12.82, 34.93], [1.53, 12.86, 33.03], [3.43, 12.78, 31.07], [5.38, 16.93, 40.63], [3.44, 16.93, 38.75], [5.38, 16.93, 36.83], [3.43, 16.94, 34.93], [5.36, 16.96, 33.03], [3.5, 17.04, 31.07]], "largest_force_eV_per_A": 0.048}, "run_times": ["structure search with the learned potential PET-MAD and D3 (182 atoms): 468 s on 16 vCPUs (AMD EPYC).", "r²SCAN+rVV10 potentials and edges of a bulk crystal in our DFT code (16 atoms): 6 s on 16 vCPUs (AMD EPYC).", "HSE06 band edges of a bulk crystal in our DFT code (16 atoms): 13 s on 16 vCPUs (AMD EPYC).", "r²SCAN+rVV10 relaxation of a slab in our DFT code, 3 runs (54 to 182 atoms): 71 to 589 s each on 16 vCPUs (AMD EPYC, Intel Xeon).", "r²SCAN+rVV10 single point of a slab in our DFT code, 3 runs (54 to 182 atoms): 97 to 441 s each on 16 vCPUs (AMD EPYC, Intel Xeon)."]}